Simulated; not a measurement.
{"property": "local vibrational modes of a defect", "host": "zinc-blende GaSb", "formula": "GaSb", "defect": "an interstitial H paired with an interstitial H", "symbol": "H_i–H_i", "charge": "0", "space_group_of_the_host": "F-43m", "series": ["Local modes of an interstitial H paired with another defect, in zinc-blende GaSb", "Local modes of H_i–H_i in zinc-blende GaSb, by charge", "Local modes of H_i–H_i(0) across hosts"], "method": "Every value is calculated by DFT, and not measured, in the plane-wave PAW program VASP 6.6.1, and is in the meta-GGA r²SCAN unless it's under another method's name. The cell has 64 sites, on the lattice of r²SCAN in our DFT code, with a shifted 2×2×2 k-mesh, a cutoff of 500 eV and the PAW files Ga_d_GW, H_GW and Sb_GW. Each run began with a rough one in PBEsol. The form and spin that it starts from were the lowest at this charge in HSE06, in a search of many sites, shapes and spins in our DFT code, on an earlier build, and in further relaxations that bettered it, in which this charge is stable for some Fermi levels. That leaves out states whose carrier spreads into the host's bands. Such a search misses a lower form in about 4% of cases. r²SCAN relaxed that start, and moved each light atom (H#1 and H#2) by ±0.02 Å along three axes. The other force constants began as the perfect supercell's in r²SCAN, with guessed springs for new bonds. Those that a local mode needs were then calculated, by further moves along it, until at least 95% of it lay along calculated moves. That analysis is by our own code. To compare methods, r²SCAN, the screened hybrid HSE06 and the GGAs PBEsol and RPBE were each set to relax the defect in a cell of 64 sites with one k-point, and to move it there along the highest of those modes, up to three (only the highest of a degenerate set), allowing for a small change in their shape. All keep that one lattice. Each method's own would change its values. A stretch's anharmonic levels solve Schrödinger's equation on r²SCAN's curve along that mode alone. That leaves out its coupling to bends, rotation and the neighbours' own motion, which matters most for H between two atoms or in a strong hydrogen bond. There is no dispersion term, spin–orbit coupling, temperature or zero-point expansion of the lattice.", "lab_check": "For modes of H, r²SCAN passed a check against 43 measured lines, mostly stretches, in Si, Ge, III–V and II–VI compounds and oxides. Taking the anharmonic fundamental where one is given, it was 3.3% off on average and 12% at worst, and its changes between defects in one host were 15% off, with the right sign in all 61 that were over 3%. Ten of those stretches have only a harmonic value, which was 5% too high on average. With the same anharmonic shifts, HSE06 was about 4% off (mostly too high), PBEsol 6% (mostly too low) and RPBE 3%. Over both H and heavier atoms, 45 isotope shifts were 4.6% off. Most of the measured lines were read in abstracts, reviews and tables, and no mode in a gap of the host's bands was among them.", "known_error": "No larger cell was tried in this host. In silicon, a cell of this size with this k-mesh mostly gave wavenumbers up to 3% lower than one of 216 sites, and another structure for H beside Pt or Ag. Harder PAW files at 950 eV changed 115 defects' modes by 0.5% on average and 7% at most. Moving every atom changed three defects' by at most 0.2%. A mode near a band's edge can count as local in one cell and not in another, and one can be missed if it's weakly localised, above all in a gap, or if it lies mostly on a displaced neighbour. Under 1,000 cm⁻¹ HSE06's values, which come from its forces, are now and then rough. ", "definitions": "A local mode here lies outside the perfect crystal's phonon bands (over 1% above their top, or in a gap and 2.5% clear of them), and has at least 30% of its kinetic energy on the light atoms and their neighbours. The defect's other atoms may have modes of their own, which are given apart, and only where they were calculated and lie over 2% above the bands. The point group is that of the atoms within about 3 Å of the defect, to 0.05 Å. Modes that it makes degenerate are given as one, at their mean, since the cell's shape and its k-points can split them, and can lower the point group too. Wavenumbers are harmonic unless they're called anharmonic, and are for each element's commonest isotope. Whether a mode shows in infrared absorption or Raman scattering isn't calculated. A light atom's force constants and own wavenumbers are with every other atom held, along its three principal axes, and aren't lines of a spectrum. Its quartiles are those of the wavenumbers among which its kinetic energy along that axis is shared once all atoms move. Inside the host's bands these are rough, since they rest mostly on the perfect crystal's force constants, and are no sharp lines. A small v is a vacancy.", "notes": ["PBEsol has no value for a mode that may mix strongly with others in that method, or that it found unstable.", "RPBE has no value for a mode that may mix strongly with others in that method, or that it found unstable."], "structure_in_r²SCAN": {"shape": "One H lies between the sites, with 1 H at 0.75 Å, 3 Ga at 2.50 to 2.87 Å and 1 Sb at 2.71 Å. One H lies between the sites, with 1 H at 0.75 Å, 4 Ga at 2.46 to 2.92 Å and 1 Sb at 2.72 Å. Those two atoms are 0.75 Å apart.", "point_group": "Cs, but within 0.15 Å of D2d", "atoms_Å": {"H#1": "0.000 0.000 0.000", "H#2": "-0.742 -0.080 0.082"}, "largest_force_left_eV/Å": 0.009}, "electrons_in_r²SCAN": {"net_spin_μB": 0, "least_gap_within_one_spin_at_the_k_point_eV": 1.04, "energies_of_other_net_spins_above_it_unrelaxed_with_64_sites_and_one_k_point_eV": {"2 μB": 0.97}}, "top_of_the_host's_phonon_bands_in_r²SCAN": "232 cm⁻¹, from the force constants of a perfect cell of 216 sites. Those lack the long-range field of the longest longitudinal optical waves, which may lie higher, or in a gap. Without that field a gap among the optical bands can also close, and a mode in it then isn't listed.", "local_modes": [{"r²SCAN_wavenumber_cm⁻¹": 4136, "degeneracy": 1, "lies": "1682% above the host's phonon bands", "motion": "It mainly stretches H#2–H#1.", "shares_of_its_kinetic_energy": {"H#1": 0.5, "H#2": 0.5}, "moves_for_a_longest_of_1": {"H#1": "0.99 0.11 -0.11", "H#2": "-0.99 -0.11 0.11"}, "changes_of_bonds_with_those_moves": {"H#1–H#2": 2.0}, "direction_of_H#1's_move": "9° from a ⟨100⟩ direction", "isotopes_in_r²SCAN": [{"change": "D in place of H at H#1 and H#2", "wavenumber_cm⁻¹": 2926, "shift_cm⁻¹": -1210.3, "ratio_of_H's_to_D's": 1.414}], "anharmonic_in_r²SCAN": {"fundamental_cm⁻¹": 3842, "change_from_the_harmonic_%": -7.1, "first_overtone_cm⁻¹": 7374, "fundamental_with_D_cm⁻¹": 2781, "ratio_of_H's_to_D's": 1.382, "change_in_H#1–H#2_in_Å_and_energy_in_eV": ["-0.324 4.196", "-0.162 0.623", "0.000 0.000", "0.162 0.294", "0.324 0.854", "0.486 1.421", "0.648 1.906"]}, "by_method_with_64_sites_and_one_k_point_cm⁻¹": {"r²SCAN": 4134, "HSE06": 4118, "PBEsol": 3801, "RPBE": 4029}, "methods'_range_as_%_of_their_mean": 8.3}, {"r²SCAN_wavenumber_cm⁻¹": 587, "degeneracy": 1, "lies": "153% above the host's phonon bands", "motion": "The H₂ molecule mainly rattles as a whole.", "shares_of_its_kinetic_energy": {"H#1": 0.66, "H#2": 0.34}, "moves_for_a_longest_of_1": {"H#1": "0.01 -0.59 -0.81", "H#2": "0.01 -0.34 -0.63"}, "direction_of_H#1's_move": "9° from a ⟨110⟩ direction", "isotopes_in_r²SCAN": [{"change": "D in place of H at H#1 and H#2", "wavenumber_cm⁻¹": 417, "shift_cm⁻¹": -170.2, "ratio_of_H's_to_D's": 1.408}], "by_method_with_64_sites_and_one_k_point_cm⁻¹": {"r²SCAN": 583, "HSE06": 591, "PBEsol": 554, "RPBE": 569}, "methods'_range_as_%_of_their_mean": 6.4}, {"r²SCAN_wavenumber_cm⁻¹": 580, "degeneracy": 1, "lies": "150% above the host's phonon bands", "motion": "The H₂ molecule mainly rattles as a whole.", "shares_of_its_kinetic_energy": {"H#2": 0.64, "H#1": 0.36}, "moves_for_a_longest_of_1": {"H#1": "0.12 0.66 -0.35", "H#2": "0.08 0.80 -0.59"}, "direction_of_H#2's_move": "10° from a ⟨110⟩ direction", "isotopes_in_r²SCAN": [{"change": "D in place of H at H#1 and H#2", "wavenumber_cm⁻¹": 412, "shift_cm⁻¹": -168.2, "ratio_of_H's_to_D's": 1.408}], "note": "In a cell of 64 sites with one k-point it changed its shape, or by over 6%, so its value is less sure, and the methods aren't compared on it."}, {"r²SCAN_wavenumber_cm⁻¹": 538, "degeneracy": 1, "lies": "132% above the host's phonon bands", "motion": "The H₂ molecule mainly rattles as a whole.", "shares_of_its_kinetic_energy": {"H#1": 0.5, "H#2": 0.49}, "moves_for_a_longest_of_1": {"H#1": "0.99 -0.10 0.07", "H#2": "0.99 -0.08 0.08"}, "direction_of_H#1's_move": "7° from a ⟨100⟩ direction", "isotopes_in_r²SCAN": [{"change": "D in place of H at H#1 and H#2", "wavenumber_cm⁻¹": 383, "shift_cm⁻¹": -155.5, "ratio_of_H's_to_D's": 1.406}]}, {"r²SCAN_wavenumber_cm⁻¹": 165, "degeneracy": 1, "lies": "in the gap between the host's phonon bands, from 161 to 181 cm⁻¹", "motion": "The H₂ molecule turns, and its turning is far from harmonic.", "shares_of_its_kinetic_energy": {"H#1": 0.4, "H#2": 0.25}, "moves_for_a_longest_of_1": {"H#1": "0.11 -0.85 0.52", "H#2": "-0.15 0.72 -0.28"}, "direction_of_H#1's_move": "15° from a ⟨110⟩ direction", "isotopes_in_r²SCAN": [{"change": "D in place of H at H#1 and H#2", "no_value": "It then mixes with other modes, or no longer counts as local."}]}], "light_atoms_in_r²SCAN": [{"atom": "H#1", "neighbours_Å": {"H#2": 0.75}, "principal_axes": [{"axis": "-0.99 -0.11 0.11", "force_constant_eV/Å²": 32.2, "own_wavenumber_cm⁻¹": 2949}, {"axis": "0.01 0.69 0.73", "force_constant_eV/Å²": 0.9, "own_wavenumber_cm⁻¹": 494}, {"axis": "-0.15 0.72 -0.68", "force_constant_eV/Å²": 0.5, "own_wavenumber_cm⁻¹": 368}], "harmonic_zero_point_energy_saved_by_D_meV": 54}, {"atom": "H#2", "neighbours_Å": {"H#1": 0.75}, "principal_axes": [{"axis": "-0.99 -0.11 0.11", "force_constant_eV/Å²": 32.3, "own_wavenumber_cm⁻¹": 2950}, {"axis": "-0.15 0.68 -0.72", "force_constant_eV/Å²": 0.85, "own_wavenumber_cm⁻¹": 478}, {"axis": "0.00 0.73 0.69", "force_constant_eV/Å²": 0.51, "own_wavenumber_cm⁻¹": 372}], "harmonic_zero_point_energy_saved_by_D_meV": 54}], "bonds_by_method_with_64_sites_and_one_k_point_Å": {"H#1–H#2": {"r²SCAN": 0.751, "HSE06": 0.755, "PBEsol": 0.781, "RPBE": 0.757}}, "host_crystal": {"primitive_cell_Å": ["3.0663 -3.0663 0.0000", "-3.0662 0.0000 -3.0659", "3.0663 3.0663 0.0000"], "supercell_matrices": {"64 sites": [[2, 4, 2], [2, 0, 2], [2, 0, -2]]}}, "run_times": ["r²SCAN relaxation, force constants and local modes, in VASP, in the small cell, on a 2×2×2 k-mesh (66 atoms): 7,500 s on 32 vCPUs (AMD EPYC).", "r²SCAN relaxation and displacements, in VASP, in the small cell (66 atoms): 1,701 s on 16 vCPUs (Intel Xeon).", "HSE06 relaxation and displacements, in VASP, in the small cell (66 atoms): 3,490 s on 32 vCPUs (AMD EPYC).", "PBEsol relaxation and displacements, in VASP, in the small cell (66 atoms): 612 s on 16 vCPUs (Intel Xeon).", "RPBE relaxation and displacements, in VASP, in the small cell (66 atoms): 517 s on 16 vCPUs (Intel Xeon).", "r²SCAN single point at another spin, in VASP, in the small cell (66 atoms): 279 s on 32 vCPUs (AMD EPYC)."]}